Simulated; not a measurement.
{"material": "R-3m Ba₃As₂O₈(01-12) on R-3m CaCN₂(11-20)", "family": "junctions of semiconductors and insulators", "design": {"substrate": "CaCN2", "film": "Ba3As2O8", "fit": 1}, "method": "One abrupt interface between two stoichiometric slabs in vacuum, at 0 K, with the film strained to the substrate. Indices are on the axes of each space group's standard setting. Each crystal was relaxed beforehand in r²SCAN+rVV10 in VASP. The learned potential PET-MAD ranked its faces and endings, and with D3 chose the arrangement, and but for magnetic metals and some other magnets set the film's thinning and inner displacements and each slab's far face, which DFT holds as they are. r²SCAN+rVV10 in our DFT code (PAW, 480 eV, dipole correction) relaxed up to 6 Å on each side of the interface, and the same atoms of each slab alone, for up to three pairs of endings. The values are those of the pair with the highest work of separation less the cost of its two cuts, which is the potential's less what the bare slabs gain in DFT. Band edges are those of the unstrained bulk crystals in HSE06, plus any spin–orbit shift from r²SCAN in VASP, lined up by the atoms' potentials in each slab's middle, and followed to the interface along any field there.", "check_against_measurements": {"summary": "The valence offsets were compared with published measurements on 103 pairs, whatever face was measured, and the conduction offsets on 40, many of them derived from measured gaps. They were 0.91 and 0.93 eV off (root mean square). Half of the valence offsets were within 0.38 eV, but 19 missed by over 1 eV, and the worst by 3.9 eV. Sorted afterwards, those with a face that is said to be made neutral by a partly filled plane, or with a warning of a field, did no better than predicting no change, and those with a gap of over 6 eV were about 1.2 eV off. The work and the dipole are unchecked. About a fifth of the library was added after this comparison: most of its magnets, ordered alloys and semimetals, every crystal of over 24 atoms, and those with Pr, Nd or a noble gas.", "properties": {"valence offset": {"bar": "missed, with a mean error in a change of 0.92 eV, against a bar of 0.35 and 1.76 for predicting no change", "least_change_taken_as_resolved": "0.95 eV"}, "conduction offset": {"bar": "missed, with a mean error in a change of 0.70 eV, against a bar of 0.35 and 1.42 for predicting no change", "least_change_taken_as_resolved": "0.95 eV"}}}, "known_limit": "Our DFT code often warns that a k-mesh, which is shifted off Γ, lacks the crystal's symmetry. For 107 bulk crystals with that warning, the HSE06 gaps were within 0.1 eV of VASP's. Its effect on the slabs is untested.", "warnings": ["Nothing tests how far the two crystals would react in time, or whether this interface could be grown. Other faces, endings or oxygen contents can give very different values."], "substrate": {"formula": "CaCN2", "space_group": "R-3m", "lattice_lengths_A": [3.667, 3.667, 14.834], "face": "(11-20)", "cells_in_the_ending": 1, "outer_planes_before_relaxing": "CaCN₂, CaCN₂ at 1.8 Å", "on_the_relaxed_bare_face": "each element's outermost atom lies at a depth of 0.0 Å for C, 0.0 Å for N and 0.1 Å for Ca", "hse06_gap_eV": 4.85, "r2scan_rvv10_gap_without_spin_orbit_coupling_eV": 3.92, "spin_orbit_coupling_included": false, "bare_ionisation_energy_eV": 5.18, "bare_electron_affinity_eV": 0.32}, "film": {"formula": "Ba3As2O8", "space_group": "R-3m", "lattice_lengths_A": [5.752, 5.752, 21.204], "face": "(01-12)", "cells_in_the_ending": 1, "outer_planes_before_relaxing": "BaO, O at 0.5 Å, As at 1.2 Å, BaO₄ at 2.0 Å", "on_the_relaxed_bare_face": "each element's outermost atom lies at a depth of 0.0 Å for O, 0.5 Å for Ba and 1.2 Å for As", "note": "The lattice lengths are the unstrained crystal's, and the bare levels the strained film's.", "hse06_gap_eV": 6.27, "r2scan_rvv10_gap_without_spin_orbit_coupling_eV": 5.1, "spin_orbit_coupling_included": true, "bare_ionisation_energy_eV": 7.02, "bare_electron_affinity_eV": 0.75}, "fit": "2 cells of Ba₃As₂O₈(01-12) on 3 of CaCN₂(11-20), with [2-201] along [4-40-1], in 94.2 Å² and 224 atoms; the film is strained by +4.3% and +0.5% in the plane and −1.3% along its normal", "values": {"valence_offset_eV": -2.03, "conduction_offset_eV": -0.62, "work_of_separation_J_per_m2": 1.15, "shortest_distance_across_A": 2.22, "interface_dipole_eV": -0.19, "alignment": "staggered (type II), with the lower conduction edge in Ba₃As₂O₈ and the higher valence edge in CaCN₂"}, "standard_errors": {}, "definitions": {"valence_offset_eV": "The film's valence edge less the substrate's.", "conduction_offset_eV": "The film's conduction edge less the substrate's.", "work_of_separation_J_per_m2": "The energy to part the interface into two relaxed slabs, with the film still strained.", "shortest_distance_across_A": "The shortest distance between an atom of the substrate and one of the film.", "interface_dipole_eV": "How far joining raises the film's levels against the substrate's, from where a common vacuum level puts them."}, "search": ["the learned potential PET-MAD, with D3's dispersion, relaxed 32 placings, and has a work of separation of 1.18 J/m² for this one", "CaCN₂ ends, before relaxing and in one cell of its face, in CaCN₂, CaCN₂ at 1.8 Å", "Ba₃As₂O₈ ends, before relaxing and in one cell of its face, in BaO, O at 0.5 Å, As at 1.2 Å, BaO₄ at 2.0 Å"], "other_endings": [], "bonding": "shortest distance across 2.22 Å (O–Ca, the film's atom first); contacts within 1.17 times their covalent radii and 0.7 Å of both atoms' shortest: O–Ca 4.2 per nm² at 2.22–2.41 Å, Ba–N 4.2 per nm² at 2.70–3.07 Å, Ba–C 2.1 per nm² at 2.74–3.05 Å, As–Ca 1.1 per nm² at 2.98 Å", "structure": {"cell_A": [[-7.879, 5.839, 0.0], [-8.258, -5.839, 0.0], [0.0, 0.0, 50.4]], "symbols": "Ca C N N Ca C N N Ca C N N Ca C N N Ca C N N Ca C N N Ca C N N Ca C N N Ca C N N Ca C N N Ca C N N Ca C N N Ca C N N Ca C N N Ca C N N Ca C N N Ca C N N Ca C N N Ca C N N Ca C N N Ca C N N Ca C N N Ca C N N Ca C N N Ca C N N Ca C N N Ca C N N Ca C N N Ca C N N Ca C N N O Ba O As O O Ba O O As O Ba O O Ba O As O O Ba O O As O Ba O O Ba O As O O Ba O O As O Ba O O Ba O As O O Ba O O As O Ba O O Ba O As O O Ba O O As O Ba O O Ba O As O O Ba O O As O Ba O O Ba O As O O Ba O O As O Ba O O Ba O As O O Ba O O As O Ba O", "substrate_atoms": 120, "positions_from_the_learned_potential_A": [[-6.62, 2.93, 7.51], [-8.05, 0.01, 7.36], [-7.01, 0.66, 7.37], [-3.71, -0.65, 7.39], [-5.37, 0.0, 9.07], [-9.31, 2.92, 9.2], [-8.2, 3.42, 9.19], [-10.43, 2.42, 9.2], [-6.62, 2.92, 11.04], [-8.07, 0.0, 10.99], [-6.94, 0.48, 10.99], [-3.82, -0.48, 11.0], [-5.38, 0.0, 12.85], [-9.32, 2.92, 12.85], [-8.19, 3.4, 12.85], [-10.45, 2.44, 12.85], [-6.63, 2.92, 14.69], [-8.07, 0.0, 14.69], [-6.94, 0.48, 14.69], [-3.82, -0.48, 14.69], [-5.38, 0.0, 16.52], [-9.32, 2.92, 16.52], [-8.19, 3.4, 16.52], [-10.45, 2.44, 16.52], [-6.63, 2.92, 18.35], [-8.07, 0.0, 18.35], [-6.94, 0.48, 18.35], [-3.82, -0.48, 18.35], [-5.35, 0.02, 20.24], [-9.32, 2.92, 20.21], [-8.17, 3.35, 20.25], [-10.47, 2.49, 20.16], [-6.54, 2.9, 22.09], [-8.02, -0.02, 22.01], [-6.9, 0.48, 22.12], [-3.85, -0.43, 22.21], [-10.66, 0.02, 23.62], [-9.19, 2.91, 23.49], [-8.15, 3.48, 23.75], [-10.28, 2.34, 23.41], [-9.5, -2.91, 7.51], [-2.67, 0.01, 7.36], [-1.63, 0.66, 7.37], [-14.47, -0.65, 7.39], [-16.13, 0.0, 9.07], [-12.19, -2.92, 9.2], [-11.08, -2.42, 9.19], [-5.05, 2.42, 9.2], [-9.5, -2.92, 11.04], [-2.69, 0.0, 10.99], [-1.56, 0.48, 10.99], [-14.58, -0.48, 11.0], [-0.0, 0.0, 12.85], [-3.94, 2.92, 12.85], [-11.07, -2.44, 12.85], [-5.07, 2.44, 12.85], [-9.51, -2.92, 14.69], [-2.69, 0.0, 14.69], [-1.56, 0.48, 14.69], [-14.58, -0.48, 14.69], [-0.0, 0.0, 16.52], [-3.94, 2.92, 16.52], [-11.07, -2.44, 16.52], [-5.07, 2.44, 16.52], [-9.51, -2.92, 18.35], [-2.69, 0.0, 18.35], [-1.56, 0.48, 18.35], [-14.58, -0.48, 18.35], [-7.9, 5.8, 20.21], [-12.17, -2.91, 20.19], [-11.05, -2.43, 20.17], [-5.04, 2.44, 20.21], [-9.48, -2.94, 22.03], [-2.71, 0.02, 22.16], [-1.57, 0.48, 22.1], [-14.54, -0.5, 22.0], [-5.52, -0.0, 24.04], [-4.03, 2.95, 23.81], [-11.23, -2.29, 23.6], [-5.06, 2.35, 24.08], [-12.0, 2.93, 7.51], [-13.43, 0.01, 7.36], [-12.39, 0.66, 7.37], [-9.09, -0.65, 7.39], [-10.75, 0.0, 9.07], [-6.81, -2.92, 9.2], [-5.7, -2.42, 9.19], [-7.93, -3.42, 9.2], [-12.0, 2.92, 11.04], [-13.45, 0.0, 10.99], [-12.32, 0.48, 10.99], [-9.2, -0.48, 11.0], [-10.76, 0.0, 12.85], [-6.82, -2.92, 12.85], [-5.69, -2.44, 12.85], [-7.95, -3.4, 12.85], [-4.13, -2.92, 14.69], [-13.45, 0.0, 14.69], [-12.32, 0.48, 14.69], [-9.2, -0.48, 14.69], [-10.76, 0.0, 16.52], [-6.82, -2.92, 16.52], [-5.69, -2.44, 16.52], [-7.95, -3.4, 16.52], [-4.13, -2.92, 18.35], [-13.45, 0.0, 18.35], [-12.32, 0.48, 18.35], [-9.2, -0.48, 18.35], [-10.74, 0.03, 20.15], [-6.83, -2.92, 20.19], [-5.72, -2.4, 20.2], [-7.94, -3.44, 20.2], [-4.22, -2.87, 22.06], [-13.43, 0.02, 21.97], [-12.32, 0.54, 21.97], [-9.13, -0.53, 21.91], [-16.01, 0.01, 23.84], [-6.84, -2.9, 24.06], [-5.7, -2.44, 24.1], [-7.99, -3.36, 24.02], [-4.08, 2.93, 43.04], [-3.53, 0.18, 42.51], [-6.99, -2.24, 42.39], [-5.27, 3.13, 41.87], [-10.04, -4.35, 41.06], [-9.8, 4.4, 40.99], [-15.67, -0.11, 40.85], [-5.03, -1.43, 40.78], [-5.3, 1.64, 40.97], [-9.83, -2.92, 40.16], [-8.11, 2.9, 39.42], [-3.42, -0.04, 39.0], [-11.03, -2.94, 38.94], [-14.4, -0.03, 38.49], [-5.67, 2.89, 38.41], [-1.0, -0.0, 38.04], [-15.62, -0.02, 37.3], [-4.02, -1.37, 36.65], [-4.01, 1.39, 36.63], [-9.83, -2.93, 36.47], [-7.56, -4.49, 36.3], [-7.2, 4.43, 36.32], [-3.85, -0.01, 35.64], [-2.33, -0.08, 34.9], [-5.54, 2.9, 34.63], [-5.06, 0.06, 34.45], [-8.62, -3.0, 34.04], [-16.03, -0.01, 33.87], [-11.35, -2.85, 33.61], [-9.84, -2.93, 32.85], [-6.31, -4.29, 32.2], [-6.1, 4.31, 32.18], [-3.86, -0.01, 32.02], [-9.47, 4.26, 31.84], [-9.67, -4.33, 31.87], [-6.13, -2.92, 31.19], [-4.61, -2.94, 30.46], [-15.87, -0.03, 30.2], [-7.34, -2.9, 30.0], [-2.7, -0.02, 29.56], [-10.32, -2.93, 29.48], [-5.45, 0.12, 29.17], [-3.95, 0.04, 28.4], [-8.37, 4.41, 27.79], [-8.53, -4.49, 27.78], [-6.13, -3.04, 27.6], [-3.7, 1.45, 27.49], [-3.89, -1.41, 27.52], [-0.25, -0.06, 26.81], [-14.92, -0.22, 26.0], [-10.19, 3.06, 26.04], [-1.47, 0.05, 25.63], [-4.27, -2.91, 43.04], [-11.59, 0.18, 42.51], [-6.8, 3.6, 42.39], [-5.46, -2.71, 41.87], [-9.85, 1.49, 41.06], [-9.99, -1.44, 40.99], [-7.6, -0.11, 40.85], [-13.1, -1.43, 40.78], [-13.36, 1.64, 40.97], [-9.64, 2.92, 40.16], [-8.3, -2.94, 39.42], [-11.49, -0.04, 39.0], [-10.84, 2.9, 38.94], [-6.33, -0.03, 38.49], [-5.86, -2.95, 38.41], [-9.07, -0.0, 38.04], [-7.55, -0.02, 37.3], [-12.09, -1.37, 36.65], [-12.08, 1.39, 36.63], [-9.64, 2.91, 36.47], [-7.37, 1.34, 36.3], [-7.39, -1.41, 36.32], [-11.91, -0.01, 35.64], [-10.4, -0.08, 34.9], [-5.73, -2.94, 34.63], [-13.13, 0.06, 34.45], [-8.43, 2.84, 34.04], [-7.96, -0.01, 33.87], [-11.16, 2.99, 33.61], [-9.65, 2.9, 32.85], [-6.12, 1.55, 32.2], [-6.29, -1.53, 32.18], [-11.92, -0.01, 32.02], [-9.66, -1.57, 31.84], [-9.48, 1.51, 31.87], [-5.94, 2.91, 31.19], [-4.38, 2.93, 30.54], [-7.83, -0.01, 30.13], [-7.11, 2.94, 29.96], [-10.76, -0.04, 29.53], [-10.08, 2.91, 29.5], [-13.5, 0.12, 29.03], [-11.96, -0.01, 28.32], [-8.33, -1.36, 27.6], [-8.47, 1.43, 27.64], [-5.98, 2.9, 27.32], [-11.72, 1.4, 27.4], [-11.84, -1.47, 27.46], [-8.23, 0.06, 26.65], [-6.69, 0.24, 25.99], [-10.12, -2.97, 25.96], [-9.44, -0.04, 25.48]], "relaxed_positions_A": [[-6.62, 2.93, 7.51], [-8.05, 0.01, 7.36], [-7.01, 0.66, 7.37], [-3.71, -0.65, 7.39], [-5.37, 0.0, 9.07], [-9.31, 2.92, 9.2], [-8.2, 3.42, 9.19], [-10.43, 2.42, 9.2], [-6.62, 2.92, 11.04], [-8.07, 0.0, 10.99], [-6.94, 0.48, 10.99], [-3.82, -0.48, 11.0], [-5.38, 0.0, 12.85], [-9.32, 2.92, 12.85], [-8.19, 3.4, 12.85], [-10.45, 2.44, 12.85], [-6.63, 2.92, 14.69], [-8.07, 0.0, 14.69], [-6.94, 0.48, 14.69], [-3.82, -0.48, 14.69], [-5.38, 0.0, 16.52], [-9.32, 2.92, 16.52], [-8.19, 3.4, 16.52], [-10.45, 2.44, 16.52], [-6.63, 2.92, 18.35], [-8.07, 0.0, 18.35], [-6.94, 0.48, 18.35], [-3.82, -0.48, 18.35], [-5.35, 0.02, 20.22], [-9.32, 2.92, 20.19], [-8.17, 3.35, 20.23], [-10.47, 2.49, 20.15], [-6.53, 2.9, 22.08], [-8.02, -0.02, 22.0], [-6.9, 0.48, 22.1], [-3.85, -0.44, 22.2], [-10.67, 0.03, 23.62], [-9.18, 2.91, 23.46], [-8.14, 3.48, 23.75], [-10.28, 2.35, 23.38], [-9.5, -2.91, 7.51], [-2.67, 0.01, 7.36], [-1.63, 0.66, 7.37], [-14.47, -0.65, 7.39], [-16.13, 0.0, 9.07], [-12.19, -2.92, 9.2], [-11.08, -2.42, 9.19], [-5.05, 2.42, 9.2], [-9.5, -2.92, 11.04], [-2.69, 0.0, 10.99], [-1.56, 0.48, 10.99], [-14.58, -0.48, 11.0], [0.0, 0.0, 12.85], [-3.94, 2.92, 12.85], [-11.07, -2.44, 12.85], [-5.07, 2.44, 12.85], [-9.51, -2.92, 14.69], [-2.69, 0.0, 14.69], [-1.56, 0.48, 14.69], [-14.58, -0.48, 14.69], [0.0, 0.0, 16.52], [-3.94, 2.92, 16.52], [-11.07, -2.44, 16.52], [-5.07, 2.44, 16.52], [-9.51, -2.92, 18.35], [-2.69, 0.0, 18.35], [-1.56, 0.48, 18.35], [-14.58, -0.48, 18.35], [-7.91, 5.79, 20.2], [-12.17, -2.91, 20.18], [-11.05, -2.42, 20.16], [-5.04, 2.44, 20.2], [-9.48, -2.94, 22.02], [-2.71, 0.02, 22.14], [-1.57, 0.48, 22.08], [-14.54, -0.5, 21.98], [-5.54, -0.01, 24.03], [-4.02, 2.95, 23.78], [-11.23, -2.27, 23.57], [-5.04, 2.33, 24.04], [-12.0, 2.93, 7.51], [-13.43, 0.01, 7.36], [-12.39, 0.66, 7.37], [-9.09, -0.65, 7.39], [-10.75, 0.0, 9.07], [-6.81, -2.92, 9.2], [-5.7, -2.42, 9.19], [-7.93, -3.42, 9.2], [-12.0, 2.92, 11.04], [-13.45, 0.0, 10.99], [-12.32, 0.48, 10.99], [-9.2, -0.48, 11.0], [-10.76, 0.0, 12.85], [-6.82, -2.92, 12.85], [-5.69, -2.44, 12.85], [-7.95, -3.4, 12.85], [-4.13, -2.92, 14.69], [-13.45, 0.0, 14.69], [-12.32, 0.48, 14.69], [-9.2, -0.48, 14.69], [-10.76, 0.0, 16.52], [-6.82, -2.92, 16.52], [-5.69, -2.44, 16.52], [-7.95, -3.4, 16.52], [-4.13, -2.92, 18.35], [-13.45, 0.0, 18.35], [-12.32, 0.48, 18.35], [-9.2, -0.48, 18.35], [-10.75, 0.03, 20.14], [-6.83, -2.92, 20.18], [-5.72, -2.39, 20.18], [-7.94, -3.45, 20.19], [-4.22, -2.86, 22.05], [-13.43, 0.02, 21.96], [-12.33, 0.55, 21.95], [-9.13, -0.53, 21.9], [-16.0, 0.01, 23.83], [-6.84, -2.9, 24.02], [-5.69, -2.45, 24.06], [-7.99, -3.36, 23.99], [-4.09, 2.93, 43.01], [-3.54, 0.18, 42.48], [-7.0, -2.24, 42.36], [-5.29, 3.13, 41.84], [-10.06, -4.35, 41.03], [-9.82, 4.4, 40.96], [-15.68, -0.11, 40.82], [-5.05, -1.43, 40.75], [-5.31, 1.65, 40.94], [-9.85, -2.91, 40.13], [-8.13, 2.9, 39.39], [-3.43, -0.03, 38.97], [-11.05, -2.94, 38.91], [-14.42, -0.03, 38.46], [-5.69, 2.89, 38.38], [-1.02, -0.0, 38.01], [-15.64, -0.01, 37.27], [-4.04, -1.37, 36.62], [-4.03, 1.39, 36.6], [-9.85, -2.93, 36.44], [-7.58, -4.49, 36.27], [-7.22, 4.43, 36.29], [-3.86, -0.0, 35.61], [-2.34, -0.08, 34.87], [-5.55, 2.9, 34.6], [-5.08, 0.06, 34.42], [-8.63, -3.0, 34.01], [-16.04, -0.0, 33.84], [-11.37, -2.85, 33.58], [-9.85, -2.93, 32.82], [-6.32, -4.29, 32.17], [-6.12, 4.31, 32.15], [-3.87, -0.01, 31.99], [-9.48, 4.27, 31.81], [-9.69, -4.33, 31.84], [-6.15, -2.92, 31.16], [-4.62, -2.94, 30.44], [-15.89, -0.03, 30.17], [-7.35, -2.91, 29.97], [-2.7, -0.03, 29.54], [-10.32, -2.93, 29.45], [-5.45, 0.13, 29.15], [-3.94, 0.04, 28.38], [-8.36, 4.42, 27.76], [-8.54, -4.48, 27.76], [-6.13, -3.04, 27.57], [-3.69, 1.45, 27.48], [-3.89, -1.41, 27.5], [-0.24, -0.05, 26.79], [-14.91, -0.2, 25.98], [-10.16, 3.07, 26.02], [-1.46, 0.06, 25.6], [-4.28, -2.91, 43.01], [-11.61, 0.18, 42.48], [-6.81, 3.6, 42.36], [-5.48, -2.71, 41.84], [-9.87, 1.49, 41.03], [-10.01, -1.44, 40.96], [-7.61, -0.11, 40.82], [-13.12, -1.43, 40.75], [-13.38, 1.65, 40.94], [-9.66, 2.92, 40.13], [-8.32, -2.94, 39.39], [-11.5, -0.03, 38.97], [-10.86, 2.9, 38.91], [-6.35, -0.03, 38.46], [-5.88, -2.94, 38.38], [-9.09, -0.0, 38.01], [-7.57, -0.01, 37.27], [-12.11, -1.37, 36.62], [-12.1, 1.39, 36.6], [-9.66, 2.91, 36.44], [-7.39, 1.35, 36.27], [-7.41, -1.41, 36.29], [-11.93, -0.0, 35.61], [-10.41, -0.08, 34.87], [-5.74, -2.94, 34.6], [-13.15, 0.06, 34.42], [-8.44, 2.84, 34.01], [-7.98, -0.0, 33.84], [-11.18, 2.99, 33.58], [-9.66, 2.91, 32.82], [-6.13, 1.55, 32.17], [-6.31, -1.53, 32.15], [-11.94, -0.01, 31.99], [-9.67, -1.57, 31.81], [-9.5, 1.51, 31.84], [-5.96, 2.92, 31.16], [-4.4, 2.93, 30.52], [-7.84, -0.01, 30.1], [-7.13, 2.93, 29.94], [-10.75, -0.03, 29.51], [-10.09, 2.91, 29.47], [-13.5, 0.11, 29.02], [-11.96, -0.01, 28.31], [-8.34, -1.36, 27.59], [-8.47, 1.43, 27.62], [-5.97, 2.9, 27.35], [-11.72, 1.41, 27.39], [-11.83, -1.47, 27.46], [-8.23, 0.05, 26.64], [-6.69, 0.21, 25.98], [-10.13, -2.97, 25.94], [-9.44, -0.04, 25.46]], "largest_force_eV_per_A": 0.044}, "run_times": ["structure search with the learned potential PET-MAD and D3 (224 atoms): 824 s on 16 vCPUs (AMD EPYC).", "r²SCAN+rVV10 potentials and edges of a bulk crystal in our DFT code, 2 runs (4 to 13 atoms): 5 to 8 s each on 16 vCPUs (AMD EPYC).", "HSE06 band edges of a bulk crystal in our DFT code, 2 runs (4 to 13 atoms): 8 to 15 s each on 16 vCPUs (AMD EPYC, Intel Xeon).", "r²SCAN+rVV10 relaxation of a slab in our DFT code, 3 runs (104 to 224 atoms): 125 to 425 s each on 16 vCPUs (Intel Xeon).", "r²SCAN+rVV10 single point of a slab in our DFT code, 3 runs (104 to 224 atoms): 42 to 203 s each on 16 vCPUs (Intel Xeon)."]}